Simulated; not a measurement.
{"property": "the binding of an adsorbed atom to a step, and its effect on the step's energy", "crystal": "NiAl, in the B2 structure", "terrace": "(110)", "step": "the step along [1-11]", "guest": "C", "series": ["Adsorbed atoms at the step along [1-11] on NiAl(110), by the guest", "C adsorbed at steps, by the surface and its step"], "method": "Plane-wave PAW DFT in VASP 6.6.1, in r²SCAN+rVV10, PBEsol and RPBE, with the datasets C, Al and Ni (made for PBE), a cutoff of 400 eV and 0.3 eV of first-order Methfessel–Paxton smearing, from which the energies are extrapolated to none. In rVV10, b is 11.95. PBEsol relaxed the atoms, keeping their symmetry, until no force passed 0.019 eV/Å, with rough real-space projectors and 8 k-points in the whole zone. Each method's energy is a single point on that structure, stretched to the method's own bulk lattice, on 16 k-points in PBEsol and as dense a mesh in the others. The runs have no spin. There is no spin–orbit, zero-point or thermal term. No reconstruction was tried, though some real faces and edges have one. The slab is a (5 4 -1) vicinal face of 92 atoms, about 5 layers thick with its lowest 44 atoms held, whose terraces are 10.5 Å wide. It has one guest in each 9.9 Å along the steps. All sites share that cell and k-mesh, and the single points have a dipole correction.", "definitions": "The guest was relaxed from 7 hollow, bridge and top sites in the terrace's middle, and from 19 at the step: the hollows beside its edge or its foot, which is the lower terrace's first bare row, and the edge's bridges and tops, with the bridges between edge and foot. Of those starts, 13 were stopped after at most 15 steps, while still moving and over 0.5 eV above the lowest at the same place. Starts that ended alike are listed once, and one that slid to a repeat of a terrace's site nearer to a step is left out, though it can lie lower. Up to three sites at each place, within 0.15 eV of its lowest, then had each method's single point. No vibrations were calculated, so some sites may be saddles. Sites under the surface, at kinks or in place of a host's atom weren't tried, and may lie lower. The binding is the lowest energy in the terrace's middle less the lowest at the step, so a positive one means that the guest gathers at steps. The ratio of occupancies is the Boltzmann factor of that alone, for dilute guests in equilibrium. The change in the step's energy is for moving one guest from the terraces to each 9.9 Å of step. Distances are PBEsol's, with the edge and the terrace's plane taken at the unrelaxed sites, and neighbours' coordinates are along the step, across it towards the lower terrace, and up from the terrace. A change in the work function is from the clean slab's, is converged only to about 0.04 eV, and is left out where a run's density hadn't settled enough for that.", "known_errors": "This method missed our check against 30 observations of whether a guest gathers at steps, which asked it to beat always guessing steps. The sign of r²SCAN+rVV10's binding was right in 27 of the 29 that it was run on, and PBEsol's and RPBE's in 28 of 30, exactly as many as by that guess. Every wrong sign was that of a binding within about 0.06 eV of zero, and r²SCAN+rVV10's for Fe in Pt compared unlike magnetic states. The test is weak: only two of the observed guests stay on terraces, several were seen as rows and not as single atoms, and it doesn't test the binding's size. Those counts are for our usual k-mesh. On a denser one, r²SCAN+rVV10's binding of S on Cu(100) goes from just under zero to 0.02 eV, which makes that sign wrong too. The cell's size is the largest numerical error that we found. In PBEsol tests of guests on Cu, Mo and Ru, terraces about 1.5 times as wide moved the binding by 0.01 to 0.12 eV, which is 5 to 40% of those over 0.1 eV. From five to seven layers, that of Cu in Mo ranged from 0.30 to 0.35 eV. From five to eight, that of In in Cu fell from 0.13 to 0.09 eV, though on a denser k-mesh only from 0.11 to 0.10. Denser meshes moved four guests' bindings by at most 0.02 eV (17%), but that of S on a thinner slab of Cu(100) from 0.03 to 0.06 eV. For 40 guests on Cu and Ag that we chose for their sensitivity to the mesh, one 1.4 times as dense each way as our usual one moved the bindings by a median of 0.03 eV and by at most 0.05 eV, and those over 0.1 eV by 4 to 30%. On Al, a mesh 1.7 times as dense each way as our usual one moved them by up to 0.05 eV, which took that of Ag from 0.25 to 0.20 eV (20%). Relaxing in each method moved those of In and O on Cu, which have no spin, by under 0.01 eV (5%). In r²SCAN+rVV10 it lowered that of Mo in Cu, whose moment differs between methods, by 0.03 eV (19%). Randomly moved starts found no lower site in four cases.", "binding_to_the_step_eV": {"r²SCAN+rVV10": -0.14, "PBEsol": -0.12, "RPBE": -0.09}, "agreement": "The methods agree on its sign, and their range is 41% of their mean.", "lowest_at_the_step": {"r²SCAN+rVV10": "site 2", "PBEsol": "site 2", "RPBE": "site 2"}, "check_of_the_k_mesh": "On the relaxations' mesh, which is about 1.5 times as coarse each way, PBEsol's binding changes by -9 meV (8%), and its energies relative to the terrace by up to 9 meV. The values' own mesh usually errs by much less.", "log10_of_the_ratio_of_the_best_step_site's_occupancy_to_the_best_terrace_site's": {"25 °C": {"r²SCAN+rVV10": -2.4, "PBEsol": -2.1, "RPBE": -1.6}, "200 °C": {"r²SCAN+rVV10": -1.5, "PBEsol": -1.3, "RPBE": -1.0}, "400 °C": {"r²SCAN+rVV10": -1.1, "PBEsol": -0.9, "RPBE": -0.7}}, "change_in_the_step's_energy_at_this_coverage_meV_per_ang": {"r²SCAN+rVV10": 15, "PBEsol": 13, "RPBE": 9}, "clean_step_energy_from_thicker_slabs_meV_per_ang": {"r²SCAN+rVV10": 151, "PBEsol": 139, "RPBE": 115}, "sites": [{"site": 1, "place": "on the terrace", "nearest_atoms": "2 Ni of the terrace at 1.80 Å and 2 Al of the terrace at 2.04 Å", "above_the_terrace's_plane_ang": 0.44, "energy_relative_to_the_lowest_on_the_terrace_eV": {"r²SCAN+rVV10": 0.0, "PBEsol": 0.0, "RPBE": 0.0}, "neighbours_from_the_guest_ang": ["Ni 1.06 -1.39 -0.42", "Ni -1.03 1.40 -0.47", "Al -1.64 -1.16 -0.32", "Al 1.65 1.16 -0.32", "Al 0.01 -0.03 -2.37"]}, {"site": 2, "place": "at the step", "nearest_atoms": "1 Ni of the edge at 1.79 Å, 1 Ni of the terrace at 1.80 Å, 1 Al of the edge at 2.01 Å and 1 Al of the terrace at 2.07 Å", "beyond_the_edge_ang": -1.22, "above_the_edge_ang": 0.43, "energy_relative_to_the_lowest_on_the_terrace_eV": {"r²SCAN+rVV10": 0.14, "PBEsol": 0.12, "RPBE": 0.09}, "neighbours_from_the_guest_ang": ["Ni -1.06 1.33 -0.56", "Ni 0.97 -1.46 -0.42", "Al 1.63 1.11 -0.42", "Al -1.69 -1.15 -0.32", "Al -0.03 0.01 -2.39"]}, {"site": 3, "place": "at the step", "nearest_atoms": "1 Ni of the foot at 1.80 Å, 1 Ni of the terrace at 1.80 Å, 1 Al of the terrace at 2.03 Å and 1 Al of the foot at 2.05 Å", "beyond_the_edge_ang": 2.41, "above_the_edge_ang": -1.51, "energy_relative_to_the_lowest_on_the_terrace_eV": {"r²SCAN+rVV10": 0.25, "PBEsol": 0.25, "RPBE": 0.25}}, {"site": 4, "place": "at the step", "nearest_atoms": "1 Ni of the edge at 1.87 Å, 1 Al of the edge at 1.91 Å, 1 Al of the terrace at 1.92 Å, 1 Ni of the terrace at 1.93 Å and 1 Ni beneath the surface at 2.17 Å", "beyond_the_edge_ang": -1.06, "above_the_edge_ang": 0.24, "energy_relative_to_the_lowest_on_the_terrace_eV": {"r²SCAN+rVV10": 0.26, "PBEsol": 0.26, "RPBE": 0.21}}, {"site": 5, "place": "at the step", "nearest_atoms": "1 Ni of the edge at 1.78 Å, 1 Ni of the foot at 1.80 Å, 1 Al of the edge at 2.01 Å and 1 Al of the foot at 2.09 Å", "beyond_the_edge_ang": 0.92, "above_the_edge_ang": -0.62, "energy_above_this_place's_lowest_in_the_relaxations_eV": {"PBEsol": 0.22}}, {"site": 6, "place": "at the step", "nearest_atoms": "1 Ni of the edge at 1.85 Å, 1 Ni of the terrace at 1.85 Å, 1 Ni of the foot at 1.88 Å and 1 Al of the foot at 2.06 Å", "beyond_the_edge_ang": 1.93, "above_the_edge_ang": -0.74, "energy_above_this_place's_lowest_in_the_relaxations_eV": {"PBEsol": 0.29}}, {"site": 7, "place": "at the step", "nearest_atoms": "1 Ni of the foot at 1.87 Å, 1 Al of the edge at 1.98 Å, 1 Al of the terrace at 1.99 Å and 1 Al of the foot at 2.10 Å", "beyond_the_edge_ang": 1.85, "above_the_edge_ang": -0.68, "energy_above_this_place's_lowest_in_the_relaxations_eV": {"PBEsol": 0.52}}], "clean_slab_in_PBEsol": {"work_function_eV": 4.71}, "bulk_lattices_ang": {"r²SCAN+rVV10": {"a": 2.857}, "PBEsol": {"a": 2.863}, "RPBE": {"a": 2.916}}, "run_times": ["r²SCAN+rVV10 fit of a bulk lattice, in VASP (2 atoms): 167 s on 16 vCPUs (AMD EPYC).", "PBEsol fit of a bulk lattice, in VASP (2 atoms): 41 s on 16 vCPUs (AMD EPYC).", "RPBE fit of a bulk lattice, in VASP (2 atoms): 41 s on 16 vCPUs (AMD EPYC).", "PBEsol relaxation of a slab, in VASP, 14 runs (46 to 93 atoms): 424 to 1,857 s each on 32 vCPUs (AMD EPYC, Intel Xeon).", "PBEsol relaxation of a slab, in VASP, which ended unfinished, 25 runs (93 atoms): 829 to 3,257 s each on 32 vCPUs (AMD EPYC, Intel Xeon).", "PBEsol single point of a slab, in VASP, 6 runs (92 to 93 atoms): 594 to 1,182 s each on 32 vCPUs (AMD EPYC, Intel Xeon).", "r²SCAN+rVV10 single point of a slab, in VASP, 4 runs (93 atoms): 816 to 1,943 s each on 32 vCPUs (AMD EPYC).", "RPBE single point of a slab, in VASP, 4 runs (93 atoms): 967 to 2,166 s each on 32 vCPUs (AMD EPYC, Intel Xeon)."]}